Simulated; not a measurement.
{"formula": "KLaSiO4", "space_group": "Pnma", "property": "relaxed structure and formation energy", "method": {"name": "r²SCAN", "program": "dft", "known_error": "On oxides and halides in our tests, it missed measured formation enthalpies by 0.07 eV per atom and volumes by 1% on average. Its competing phases and elements may have used any of our builds. Put on one zero, their energies agreed within 0.13 meV per atom in nine of ten, but about one magnetic run in fifty ended in another state."}, "notes": ["A learned potential took the relaxation's first steps, and DFT finished it. No distortion of lower symmetry was looked for, except any that an order of spins or orbitals brings, so the crystal may be unstable against one.", "The hull is built from a list of measured and predicted phases of these elements, in the same method. Most of those were relaxed by a learned potential and then loosely by DFT, which in a few left the potential's cell as it was.", "A label such as O1 counts that element's sites, in the structure's order.", "The formation energy is relative to bcc K, double hcp La, diamond Si and O₂ molecules.", "Our list of phases has no other structure of this formula, so none was compared.", "The gap in r²SCAN is typically 20 to 30% too narrow, by our tests."], "structure": {"cell": {"a": 7.302, "b": 5.555, "c": 9.584}, "sites": [["K", "4c", 0.151, 0.25, 0.0826], ["La", "4c", -0.0001, 0.25, 0.6929], ["Si", "4c", 0.2291, 0.25, 0.416], ["O", "4c", 0.0066, 0.25, 0.4301], ["O", "4c", 0.3123, 0.25, 0.575], ["O", "8d", 0.2086, 0.5078, 0.8324]], "relaxed_in": "r²SCAN", "before_relaxation": {"source": "a guess, made by putting other elements into another crystal's structure, and relaxing or resizing it with learned potentials", "space_group": "Pnma", "cell": {"a": 7.29, "b": 5.568, "c": 9.589}, "sites": [["K", "4c", 0.1505, 0.25, 0.0818], ["La", "4c", 0.0031, 0.25, 0.6929], ["Si", "4c", 0.2282, 0.25, 0.4151], ["O", "4c", 0.0058, 0.25, 0.4323], ["O", "4c", 0.3134, 0.25, 0.5733], ["O", "8d", 0.2117, 0.5082, 0.8309]]}}, "values": {"formation_energy_eV_per_atom": -3.195, "energy_above_hull_meV_per_atom": 0, "cohesive_energy_eV_per_atom": 6.17, "band_gap_eV": 5.15, "gap_is_direct": true, "least_direct_gap_eV": 5.15, "density_g_per_cm3": 4.61, "volume_Å3_per_atom": 13.89, "magnetic_order": "none", "dimensions_of_bonding": 3, "is_polar": false, "nearest_neighbours_Å": {"Si–O": 1.63, "La–O": 2.48, "K–O": 2.6}, "neighbours": {"K": "10 O at 2.60 to 3.06 Å [1 more O at 3.49 Å]", "La": "9 O (7 at 2.48 to 2.61 and 2 at 3.02 Å)", "Si": "4 O (3 at 1.63 and 1 at 1.64 Å) [SiO₄ tetrahedron]", "O1": "1 Si at 1.63 Å, 3 La (1 at 2.52 and 2 at 3.02 Å) and 1 K at 2.60 Å", "O2": "1 Si at 1.64 Å, 2 La at 2.55 and 2.61 Å and 3 K (2 at 2.79 and 1 at 2.90 Å)", "O3": "1 Si at 1.63 Å, 2 La at 2.48 and 2.58 Å and 3 K (1 at 2.82, 1 at 2.93 and 1 at 3.06 Å)"}, "shortest_distances_of_other_pairs_Å": {"K–Si": 3.08, "La–Si": 3.14, "K–La": 3.67, "La–La": 3.81, "K–K": 3.88}, "lowest_mixture_of_other_formulas": [{"formula": "K3LaSi2O7", "space_group": "P6_3/mmc", "share_of_atoms": 0.587, "formation_energy_eV_per_atom": -2.888, "structure_is_by_analogy": true}, {"formula": "KLa9Si6O26", "space_group": "P3", "share_of_atoms": 0.316, "formation_energy_eV_per_atom": -3.527, "structure_is_by_analogy": true}, {"formula": "La4SiO8", "space_group": "Pnma", "share_of_atoms": 0.098, "formation_energy_eV_per_atom": -3.635, "structure_is_by_analogy": true}], "energy_above_that_mixture_meV_per_atom": -32}, "notes_on_the_results": {"notes": ["Through its 9 O, La shares faces with 2 La, edges with 2 La and 3 Si, and corners with 2 La and 3 Si. Through its 4 O, Si shares edges with 3 La, and corners with 3 La. That count leaves out K.", "The relaxed crystal is itself among the listed phases, one built by analogy with a form of NaLaSiO₄.", "No moments survive from a start with parallel spins.", "The band gap is direct, at Γ. The valence bands are as high at a point near k = (0.17, 0, 0), to within 0.01 eV. Here k is in the reciprocal axes of the conventional cell."]}, "run_times": {"relaxation_and_ground_state": ["The learned potential PET-MAD, first guess at the structure, which DFT may not use (28 atoms): 24 s on 4 vCPUs (AMD EPYC).", "r²SCAN single point (28 atoms, 24 k-points, spin-polarised): 41 s on 4 vCPUs (Intel Xeon).", "r²SCAN single point (28 atoms, 96 k-points): 12 s on 16 vCPUs (Intel Xeon).", "r²SCAN relaxation (28 atoms, 24 k-points, 5 steps): 9 s on 16 vCPUs (Intel Xeon).", "r²SCAN single point with band energies (28 atoms, 24 k-points, bands at 54 k-points): 17 s on 16 vCPUs (Intel Xeon).", "r²SCAN single point with band energies (28 atoms, 24 k-points, bands at 11 k-points): 27 s on 4 vCPUs (Intel Xeon).", "Together these used 16 vCPU-minutes."]}}